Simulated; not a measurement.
{"reaction": "AlF3 + SiH(CH3)3 → AlHF2 + SiF(CH3)3", "what": "Exchange of ligands in the gas: F on Al changes places with H on the Si of SiH(CH3)3.", "about": "One reaction of two uncharged molecules in the gas. The first is a precursor for atomic layer or chemical vapour deposition, a fragment of one or the product of its earlier exchanges, and the other a co-reactant, etchant, by-product or radical that it may meet. Such reactions run where doses overlap, and are only analogues of those on a surface. The reaction was listed by rule, so the same pair may react faster in another way, and its molecules may never have been made. Each is taken as a monomer, though some, such as BH3 and many of Al's, dimerise. Formulas show which atoms are joined, and no multiple bonds.", "method": {"program": "PySCF 2.15.1, in Gaussian basis sets with density fitting. Elements beyond Kr have scalar-relativistic core potentials, and lighter ones no relativity.", "search": "The learned potential OrbMol-v2 searched each molecule's shapes, conformers and spins. It sought the path from random guesses with the bonds half made, and by drawing the free molecules together, and followed each saddle down on both sides. Isomers of one complex are taken to interconvert freely.", "structures": "The lowest few forms of each molecule and the lowest path's saddles were relaxed in ωB97X-D3(BJ), in def2-TZVP with def2-SVP on C and H. So were that path's intermediates, and the reactants' complex and the deepest one where the potential binds them by over 34 kJ/mol, in one whole spin. That functional also gave the harmonic vibrations (by finite differences), the dipoles, the Mayer bond orders and the Hirshfeld charges, whose free atoms are spherical, spin-restricted Hartree–Fock ones.", "energies": "Single points on those structures in def2-TZVPD, with no counterpoise correction. ωB97M-V is the main method, and each molecule has the spin that is lowest in it. Open shells are unrestricted, and so is a singlet saddle, pair's complex or molecule with a partly filled d shell, where ωB97X-D3(BJ) finds that lower. Those states were tested for stability only in that functional, from which the others start. The d⁰ molecules of Cr, Ru and Os were tested too, unless a doubt says otherwise, but are taken as open shells only where all four functionals prefer that by 8 kJ/mol or more, since exact exchange favours it. Other singlet molecules are restricted and untested. r²SCAN has no exact exchange, and usually puts barriers too low. Spin–orbit coupling is left out, but for the levels of free O, OH and halogen atoms, which are from separate first-order PBE0 runs in our DFT code.", "CCSD(T)": "On restricted Hartree–Fock orbitals with a frozen core, in def2-TZVPP, plus MP2's change on going to def2-QZVPP. It isn't extrapolated to a complete basis. Transition metals' outer s and p shells, and the d shells of Ga to Br and In to I, are correlated in these valence bases with no counterpoise correction, which overbinds their saddles and complexes (by up to 26 kJ/mol, or 39%, in a few tests in MP2).", "thermal_terms": "Ideal gases at 1 bar, of rigid rotors with unscaled harmonic vibrations, each in one conformer. The entropy of modes under about 100 cm⁻¹ is damped by Grimme's formula. All the methods share these terms.", "rates": "Transition-state theory from the free reactants over each saddle, with Eckart's tunnelling. That is in series with their meeting, as hard spheres 5 Å across, and with the products' parting, by detailed balance with such a meeting (or for a single product, with its falling apart at kT/h). They're forward rates, in the limit of high pressure, with any complex in a steady state. An error of 10 kJ/mol changes one eightfold at 300 °C. The shared entropies' error can be tenfold too, and isn't in the spread."}, "known_errors": ["Against measurements on small molecules, ωB97M-V missed three of our five marks. Its reaction enthalpies are off by 7 kJ/mol on average (8%) in 27 cases with no transition metal, which passed, and by 20 (24%) in 14 with one, which missed. Its 16 rates of abstraction are off threefold on average, which passed. Its 12 other rates are off twentyfold, and their changes between like cases by 106%, which missed. The worst are its only two of transition metals: Ti(NMe2)4 with NH3 is ten million times too slow, for no known reason, and Fe(CO)4 with H2, which changes spin, 20,000 times too fast. Its 20 activation energies are off by 7 kJ/mol (42%), which missed. In that order CCSD(T), which lacks that Ti case, is off by 6%, 16%, elevenfold, eightfold and 21%. Four more cases have no calculated rate. Nearly all the rates are of silanes and germanes, and none is of Mo, W, Ru, Rh or Ir, nor of an exchange between centres, a silylation, an addition to an oxo or a transfer of O.", "In 47 random cases with a rate, most of them small, a separate search from other random starts gave one over ten times higher in 1 (2%), by 300,000 times, and over ten times lower in 2.", "DFT refines only the potential's lowest saddle for a stage, unless that fails. "], "molecules": {"AlF3": {"spin": "singlet", "reacting_bonds": ["Al–F 1.64 Å, order 1.15"], "charges_e": ["Al +0.86"], "dipole_D": 0.0, "symmetry_number": 6}, "SiH(CH3)3": {"spin": "singlet", "reacting_bonds": ["Si–H 1.49 Å, order 0.94"], "charges_e": ["Si +0.36"], "dipole_D": 0.64, "symmetry_number": 3}, "AlHF2": {"spin": "singlet", "reacting_bonds": ["Al–H 1.56 Å, order 0.97"], "charges_e": ["Al +0.72"], "dipole_D": 1.37, "symmetry_number": 2}, "SiF(CH3)3": {"spin": "singlet", "reacting_bonds": ["Si–F 1.62 Å, order 1.07"], "charges_e": ["Si +0.45"], "dipole_D": 1.9, "symmetry_number": 3}}, "reaction_enthalpy_at_298_K_kJ_mol": {"ωB97M-V": 6.9, "PW6B95-D3(BJ)": 9.6, "PBE0-D3(BJ)": 11.1, "r²SCAN-D4": 11.8, "CCSD(T)": 15.0, "range": "8.1 kJ/mol, 74% of their mean size", "signs": "agree"}, "of_which_zero_point_kJ_mol": -4.0, "reaction_entropy_at_298_K_J_mol_K": 8.1, "ωB97M-V_reaction_free_energy_at_1_bar_kJ_mol": {"100 °C": 3.9, "200 °C": 3.0, "300 °C": 2.2, "400 °C": 1.2}, "paths": [{"whole_spin": "singlet", "tries": 128, "path": "The lowest found. A lower one may exist.", "stages": [{"saddle_between": "the reactants' complex and the products' complex, by descents on the potential, whose saddle is like this one", "imaginary_mode_cm-1": "222i", "enthalpy_over_the_free_reactants_at_298_K_kJ_mol": {"ωB97M-V": 6.0, "PW6B95-D3(BJ)": 2.5, "PBE0-D3(BJ)": 3.4, "r²SCAN-D4": 0.2, "CCSD(T)": 17.9, "range": "17.7 kJ/mol, of values near zero", "signs": "too near zero to tell"}, "of_which_zero_point_kJ_mol": 4.3, "entropy_at_298_K_J_mol_K": -158.9, "parting": ["Al–F 1.75 Å, order 0.71", "Si–H 1.82 Å, order 0.39"], "forming": ["Al–H 1.64 Å, order 0.56", "Si–F 2.01 Å, order 0.40"], "other_bonds_between_the_two": ["Al–Si 2.79 Å, order 0.18"], "charge_on_the_first_reactants_atoms_e": -0.18, "structure_Å": "Al 0.00 0.00 0.00; F -0.58 0.15 1.54; F 1.66 -0.54 -0.01; F -0.27 1.21 -1.09; C 0.85 -3.16 1.12; H 1.37 -4.12 1.22; H -0.23 -3.33 1.24; H 1.19 -2.50 1.93; Si 1.25 -2.44 -0.54; H -0.29 -1.48 -0.63; C 3.08 -2.52 -0.92; H 3.70 -2.17 -0.09; H 3.34 -3.57 -1.15; H 3.33 -1.92 -1.81; C 0.44 -3.30 -1.99; H 0.98 -4.24 -2.22; H 0.49 -2.67 -2.89; H -0.61 -3.53 -1.80"}], "lowest_complexes_found": [{"what": "the products' complex", "enthalpy_over_the_free_reactants_at_298_K_kJ_mol": {"ωB97M-V": -81.2, "PW6B95-D3(BJ)": -79.7, "PBE0-D3(BJ)": -74.8, "r²SCAN-D4": -79.6, "range": "6.4 kJ/mol, 8% of their mean size", "signs": "agree"}, "entropy_at_298_K_J_mol_K": -141.8, "parting": ["Al–F 1.91 Å, order 0.44", "Si–H 4.38 Å, order 0.00"], "forming": ["Al–H 1.57 Å, order 0.97", "Si–F 1.71 Å, order 0.73"], "charge_on_the_first_reactants_atoms_e": -0.21}, {"what": "the reactants' complex", "enthalpy_over_the_free_reactants_at_298_K_kJ_mol": {"ωB97M-V": -65.7, "PW6B95-D3(BJ)": -70.9, "PBE0-D3(BJ)": -70.2, "r²SCAN-D4": -72.7, "range": "7.0 kJ/mol, 10% of their mean size", "signs": "agree"}, "entropy_at_298_K_J_mol_K": -136.7, "parting": ["Al–F 1.66 Å, order 1.03", "Si–H 1.55 Å, order 0.64"], "forming": ["Al–H 1.78 Å, order 0.31", "Si–F 3.19 Å, order 0.00"], "other_bonds_between_the_two": ["Al–Si 2.98 Å, order 0.17"], "charge_on_the_first_reactants_atoms_e": -0.28}]}], "rates": {"°C": [100, 200, 300, 400], "log10_rate_constant_cm3_per_molecule_and_s": {"ωB97M-V": [-15.6, -15.3, -15.1, -15.0], "PW6B95-D3(BJ)": [-15.2, -15.0, -14.8, -14.7], "PBE0-D3(BJ)": [-15.3, -15.1, -14.9, -14.8], "r²SCAN-D4": [-14.8, -14.7, -14.6, -14.5], "CCSD(T)": [-17.3, -16.7, -16.2, -15.9], "range": [2.5, 2.0, 1.6, 1.4]}, "ωB97M-V_log10_chance_per_collision": [-6.2, -5.9, -5.8, -5.6], "ωB97M-V_limited_at_300_°C_by": "a saddle", "ωB97M-V_tunnelling_factor_at_the_highest_saddle": [1.0, 1.0, 1.0, 1.0]}, "run_times": ["search over shapes, conformers and spins, with the learned potential OrbMol-v2, 4 runs (4 to 14 atoms): 13 to 20 s each on 4 vCPUs (AMD EPYC, Intel Xeon).", "ωB97X-D3(BJ) relaxations and vibrations, and single points in four functionals, in PySCF, 3 runs (4 to 14 atoms): 39 to 213 s each on 4 vCPUs (AMD EPYC).", "ωB97X-D3(BJ) relaxations and vibrations, and single points in four functionals, in PySCF (14 atoms): 220 s on 8 vCPUs (Intel Xeon).", "search for a reaction's path, with the learned potential OrbMol-v2, 2 runs (18 atoms): 725 to 774 s each on 16 vCPUs (AMD EPYC).", "ωB97X-D3(BJ) saddle search and vibrations, and single points in four functionals, in PySCF (18 atoms): 1,715 s on 8 vCPUs (Intel Xeon).", "ωB97X-D3(BJ) relaxation of a complex, its vibrations, and single points in four functionals, in PySCF, 2 runs (18 atoms): 948 to 1,733 s each on 8 vCPUs (Intel Xeon).", "CCSD(T) in a triple-zeta basis, and MP2 in that and a quadruple-zeta one, in PySCF (18 atoms): 3,288 s on 32 vCPUs (AMD EPYC).", "CCSD(T) in a triple-zeta basis, and MP2 in that and a quadruple-zeta one, in PySCF, 2 runs (4 atoms): 38 to 43 s each on 4 vCPUs (AMD EPYC).", "CCSD(T) in a triple-zeta basis, and MP2 in that and a quadruple-zeta one, in PySCF, 2 runs (14 atoms): 525 to 721 s each on 8 vCPUs (AMD EPYC, Intel Xeon)."]}